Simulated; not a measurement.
{"formula": "La4Pd12P", "space_group": "I4mm", "property": "plasma frequency and Fermi velocity", "method": {"name": "r²SCAN", "program": "The DFT code and BoltzTraP2 26.3.1", "known_error": "In our tests on 28 metals, its plasma frequencies missed the measured ones by 13% in the median and were mostly too high, most of all in the magnets Fe and FeSn, at 1.7 and 2.6 times the measured."}, "notes": ["BoltzTraP2 interpolated the bands from 75 irreducible k-points. The sums over the Fermi surface are at 300 K, without spin–orbit coupling. The plasma frequency is Drude's, unscreened. All electrons are taken to have one mean free path λ, which isn't calculated. Correlations that make electrons heavier are left out."], "caution": "The crystal's structure or ground state is in some doubt; see the notes after the results.", "structure": {"cell": {"a": 8.557, "c": 8.582}, "sites": [["La", "8c", 0.2473, 0.2473, 0], ["Pd", "2a", 0, 0, 0.0453], ["Pd", "2a", 0, 0, 0.4857], ["Pd", "4b", 0, 0.5, -0.001], ["Pd", "8d", 0.2794, 0, 0.7463], ["Pd", "8d", 0.2503, 0, 0.2566], ["P", "2a", 0, 0, 0.7684]], "relaxed_in": "r²SCAN", "starting_structure": "a guess, made by putting other elements into another crystal's structure, and relaxing or resizing it with learned potentials"}, "values": {"plasma_frequency_eV": 3.01, "rms_fermi_velocity_1e5_m_per_s": 5.41, "resistivity_times_mean_free_path_1e-16_ohm_m2": 30.4, "lowest_plasma_frequency_eV": 2.99, "highest_plasma_frequency_eV": 3.02, "resistivity_times_mean_free_path_along_best_axis_1e-16_ohm_m2": 30.1, "resistivity_times_mean_free_path_along_worst_axis_1e-16_ohm_m2": 31.1}, "ground_state": {"method": "r²SCAN", "program": "dft", "energy_above_hull_meV_per_atom": 0, "magnetic_order": "none"}, "notes_on_the_results": {"notes": ["The plasma frequency is 3.02 eV in the ab plane and 2.99 along c, with a root mean square of 3.01. On their own k-mesh, these sums have 0.22 states per eV and atom at the Fermi level.", "The resistivity times λ is 30.1 × 10⁻¹⁶ Ω m² in the ab plane and 31.1 along c, with a harmonic mean of 30.4.", "The remaining notes are on the crystal's structure and ground state.", "The crystal's relaxation moved far from the starting structure."]}, "run_times": {"this_property": ["r²SCAN single point with band energies, 3 runs (17 atoms, 192 k-points): from 19 s (bands at 36 k-points) to 2.2 min (bands at 320 k-points) on 16 vCPUs, summing to 3.1 min.", "BoltzTraP2, band interpolation and Boltzmann transport, 2 runs (17 atoms, 4 bands): 4 s (36 irreducible k-points) and 4 s (75 irreducible k-points) on 4 vCPUs (AMD EPYC).", "Together these used 50 vCPU-minutes."]}}